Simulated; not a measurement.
{"series": "Wet etching by HF₂⁻ with NH₄⁺, with 3 further water molecules: Si–OSiH₃, with OH or NH₂ on the centre", "what_changes": "the number of NH₂ groups on the centre", "about": "These values are gathered from the members' own records, and the series may have further members that aren't given here. A pair of members is compared in the methods that have both. The methods disagree on it if two put it in opposite orders, each by more than any stated margin, and it's otherwise too close to tell if one is within that margin. Signs are counted likewise. A percentage is null where the mean size is within the margin. Agreement between methods doesn't show that they're right.", "quantities": [{"quantity": "the free-energy barrier at 25 °C, in kJ/mol, as the largest rise from the separate reactants, their complex or an intermediate", "methods_and_checks": ["Each cluster is a free molecule, whose name gives the bond that breaks after a dash, or as atoms 1 and 2 of its SMILES, and one step's rate isn't a film's etch rate. The functionals' values are def2-TZVPD single points by PySCF 2.15.1, in SMD water unless another continuum is named, on B3LYP-D4's structures, which a learned potential proposed, and with B3LYP-D4's vibrations. Any CCSD(T) is Psi4 1.11's DLPNO, with MP2's correction to the basis limit and ωB97M-V's solvation. The separate reactants are the cluster alone, and the etchant with its waters, each at 1 mol/L but for water, which is pure. Every method's barrier is along the path whose top is the lowest found by ωB97M-V, though it may start from a minimum beside that path, and every method's highest free energy is on that same path, which needn't be the lowest by the other methods. These calculations missed their check against measurements. ωB97M-V's barriers are 13 kJ/mol (17%) off on average for molecules in water, and order 49 of 53 clearly different pairs rightly, but its differences are about as far off as the measured ones are large. Against films' etch rates it's 27 kJ/mol (30%) off for Si, Ge and their compounds, and 44 (54%) too low for metals' oxides. It orders only 24 of 35 clear pairs of films rightly, and wrongly makes nitride faster than silica in dilute HF, and Ge slower than Si in H₂O₂.", "The etchant's parts start together, and the cost of bringing them together from a dilute bath is left out."]}, {"quantity": "the path's highest free energy above the separate reactants at 25 °C, in kJ/mol", "methods_and_checks": ["Each cluster is a free molecule, whose name gives the bond that breaks after a dash, or as atoms 1 and 2 of its SMILES, and one step's rate isn't a film's etch rate. The functionals' values are def2-TZVPD single points by PySCF 2.15.1, in SMD water unless another continuum is named, on B3LYP-D4's structures, which a learned potential proposed, and with B3LYP-D4's vibrations. Any CCSD(T) is Psi4 1.11's DLPNO, with MP2's correction to the basis limit and ωB97M-V's solvation. The separate reactants are the cluster alone, and the etchant with its waters, each at 1 mol/L but for water, which is pure. Every method's barrier is along the path whose top is the lowest found by ωB97M-V, though it may start from a minimum beside that path, and every method's highest free energy is on that same path, which needn't be the lowest by the other methods. These calculations missed their check against measurements. ωB97M-V's barriers are 13 kJ/mol (17%) off on average for molecules in water, and order 49 of 53 clearly different pairs rightly, but its differences are about as far off as the measured ones are large. Against films' etch rates it's 27 kJ/mol (30%) off for Si, Ge and their compounds, and 44 (54%) too low for metals' oxides. It orders only 24 of 35 clear pairs of films rightly, and wrongly makes nitride faster than silica in dilute HF, and Ge slower than Si in H₂O₂.", "The etchant's parts start together, and the cost of bringing them together from a dilute bath is left out."], "members": [{"member": "Si(OH)₃–OSiH₃", "ωB97M-V": 49.9}, {"member": "Si(NH₂)(OH)₂–OSiH₃", "ωB97M-V": 25.5, "PBE0-D3(BJ)": 32.8, "r²SCAN-D4": 17.6, "LC-ωPBE-D3(BJ)": 31.5, "ωB97M-V in C-PCM": 34.5}, {"member": "Si(NH₂)₂(OH)–OSiH₃", "ωB97M-V": 33.7, "PBE0-D3(BJ)": 30.8, "r²SCAN-D4": 23.4, "LC-ωPBE-D3(BJ)": 34.7, "ωB97M-V in C-PCM": 41.5}, {"member": "Si(NH₂)₃–OSiH₃", "ωB97M-V": 22.2, "PBE0-D3(BJ)": 21.4, "r²SCAN-D4": 14.8, "LC-ωPBE-D3(BJ)": 18.6, "ωB97M-V in C-PCM": 38.7}]}]}